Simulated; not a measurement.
{"material": "amorphous Al₅₀Ta₃₃Si₁₀Sr₇ oxide", "family": "silicate, aluminate and oxynitride glasses", "design": {"Al": 50, "Mg": 0, "Sr": 7, "La": 0, "Y": 0, "Sc": 0, "Ta": 33, "Ti": 0, "nitrogen": 0}, "nominal_atomic_percent": {"Al": 17.57, "Ta": 11.6, "Si": 3.52, "Sr": 2.46, "O": 64.85}, "method": "One small cell of this glass, which a learned potential quenched from the melt. r²SCAN in the DFT code relaxed the atoms without spin, in a cell whose volume the potential had set, and HSE06 was run on the result. A gap lies between a cell's highest filled and lowest empty levels at Γ, so tail and defect states count. The formation energy is from the elements' crystals and O₂ and N₂ molecules, with no correction. The quench is many orders of magnitude faster than any real melt's, and the glass has no hydrogen or pores, so a deposited film may be denser or lighter. This composition may crystallise or unmix when it is really melted.", "check_against_measurements": "None of these values has been checked against measurements.", "atoms_in_the_cell": {"Al": 14, "O": 52, "Si": 2, "Sr": 2, "Ta": 10}, "shows_crystalline_order": false, "formation_energy_ev_per_atom": -3.057, "r2scan_gap_ev": 3.999, "hse06_gap_ev": 5.158, "relaxation": {"converged": true, "steps": 7, "energy_change_ev": -0.284, "largest_force_left_ev_per_angstrom": 0.041}, "structure_from_the_learned_potential": {"cubic_cell_side_angstrom": 10.305, "positions_angstrom": {"Al": [[9.022, 9.385, 5.229], [0.323, 7.76, 1.914], [4.905, 8.388, 9.738], [1.433, 0.2, 0.463], [4.787, 0.722, 8.1], [7.722, 2.777, 3.933], [5.643, 5.047, 3.803], [3.484, 0.851, 2.746], [5.801, 0.804, 0.628], [3.513, 2.513, 0.155], [1.4, 4.665, 1.228], [7.993, 7.088, 2.703], [6.916, 6.1, 8.952], [9.307, 5.889, 0.557]], "O": [[1.513, 4.587, 3.053], [0.788, 6.312, 1.003], [8.598, 3.379, 8.158], [1.16, 9.157, 1.47], [5.784, 10.031, 4.498], [6.211, 1.502, 7.622], [7.298, 10.299, 1.01], [10.155, 4.198, 0.337], [2.446, 8.395, 5.8], [8.114, 8.694, 3.834], [7.866, 1.163, 3.361], [5.096, 0.344, 2.21], [3.241, 2.383, 3.538], [2.902, 10.1, 4.065], [3.616, 1.916, 8.753], [2.819, 1.136, 1.112], [0.075, 1.311, 0.591], [1.084, 4.352, 5.506], [7.028, 6.134, 4.136], [2.889, 2.623, 6.333], [9.874, 6.755, 3.318], [6.873, 5.675, 7.262], [0.284, 9.234, 4.463], [9.177, 5.751, 5.673], [2.291, 5.881, 7.422], [0.732, 2.709, 8.442], [5.133, 10.175, 9.606], [7.832, 2.912, 0.564], [7.451, 3.014, 5.617], [6.366, 3.588, 3.087], [8.974, 7.693, 1.242], [9.167, 3.687, 3.569], [5.239, 2.5, 0.632], [5.686, 7.714, 5.99], [8.712, 0.973, 8.765], [2.713, 3.965, 0.43], [1.708, 0.129, 8.995], [6.409, 7.733, 9.215], [4.221, 7.753, 3.666], [7.9, 5.457, 1.66], [8.448, 8.281, 6.498], [1.353, 0.479, 6.211], [4.222, 7.901, 0.943], [4.152, 10.117, 6.76], [3.592, 8.11, 8.664], [8.727, 0.614, 5.993], [5.983, 4.974, 9.895], [8.635, 6.12, 9.29], [0.457, 7.831, 8.297], [5.119, 5.68, 2.243], [6.435, 7.954, 2.262], [4.309, 4.737, 4.853]], "Si": [[1.668, 9.695, 5.071], [4.905, 7.328, 2.249]], "Sr": [[0.013, 5.083, 7.779], [8.648, 8.849, 9.312]], "Ta": [[2.149, 7.644, 7.64], [2.791, 3.673, 4.781], [1.939, 1.53, 7.714], [6.513, 4.11, 1.119], [9.409, 2.461, 9.817], [10.198, 5.051, 4.175], [4.512, 8.947, 5.264], [6.926, 9.962, 2.878], [7.91, 1.918, 7.09], [7.457, 6.779, 5.942]]}}, "structure_relaxed_by_dft": {"cubic_cell_side_angstrom": 10.305, "positions_angstrom": {"Al": [[9.013, 9.421, 5.262], [0.317, 7.751, 1.89], [4.901, 8.358, 9.738], [1.474, 0.175, 0.465], [4.797, 0.727, 8.109], [7.694, 2.802, 3.955], [5.603, 5.059, 3.806], [3.472, 0.884, 2.759], [5.758, 0.795, 0.641], [3.509, 2.542, 0.141], [1.389, 4.679, 1.235], [7.992, 7.089, 2.675], [6.941, 6.124, 8.957], [9.326, 5.886, 0.533]], "O": [[1.499, 4.625, 3.064], [0.793, 6.322, 0.963], [8.653, 3.386, 8.162], [1.171, 9.152, 1.486], [5.745, 10.077, 4.524], [6.2, 1.575, 7.681], [7.272, 0.048, 1.07], [10.143, 4.191, 0.331], [2.448, 8.394, 5.752], [8.092, 8.707, 3.87], [7.853, 1.154, 3.466], [5.086, 0.349, 2.236], [3.24, 2.446, 3.5], [2.855, 10.137, 4.049], [3.605, 1.922, 8.749], [2.848, 1.134, 1.098], [0.135, 1.324, 0.553], [1.001, 4.217, 5.49], [7.003, 6.139, 4.141], [2.902, 2.596, 6.29], [9.851, 6.707, 3.266], [6.876, 5.712, 7.251], [0.261, 9.239, 4.473], [9.18, 5.764, 5.677], [2.334, 5.845, 7.238], [0.753, 2.598, 8.438], [5.119, 10.158, 9.609], [7.831, 2.918, 0.614], [7.454, 3.049, 5.636], [6.334, 3.597, 3.107], [8.972, 7.695, 1.217], [9.117, 3.709, 3.507], [5.237, 2.502, 0.612], [5.726, 7.776, 6.005], [8.637, 0.984, 8.837], [2.708, 3.98, 0.449], [1.721, 0.072, 8.996], [6.442, 7.746, 9.266], [4.275, 7.771, 3.679], [7.877, 5.465, 1.615], [8.464, 8.268, 6.518], [1.307, 0.447, 6.233], [4.209, 7.92, 0.964], [4.11, 10.142, 6.789], [3.634, 7.986, 8.648], [8.711, 0.616, 6.091], [6.011, 4.968, 9.876], [8.658, 6.14, 9.263], [0.538, 7.701, 8.272], [5.132, 5.693, 2.219], [6.45, 7.972, 2.25], [4.248, 4.799, 4.844]], "Si": [[1.656, 9.696, 5.061], [4.925, 7.347, 2.247]], "Sr": [[0.09, 5.087, 7.798], [8.734, 8.824, 9.24]], "Ta": [[2.208, 7.583, 7.576], [2.771, 3.671, 4.796], [1.969, 1.451, 7.718], [6.508, 4.125, 1.111], [9.394, 2.435, 9.831], [10.175, 5.017, 4.178], [4.52, 8.944, 5.277], [6.911, 9.98, 2.908], [7.892, 1.964, 7.117], [7.488, 6.777, 5.935]]}}, "run_times": ["a learned potential's quench at 7 K/ps in LAMMPS, 4 melts to a run, 4 runs (398 atoms): 4,115 to 4,200 s each on 4 vCPUs (AMD EPYC).", "a learned potential's quench of 6 small cells in LAMMPS (77 atoms): 249 s on 4 vCPUs (AMD EPYC).", "r²SCAN relaxation, 6 runs (77 to 82 atoms): 47 to 96 s each on 16 vCPUs (AMD EPYC, Intel Xeon).", "r²SCAN single point, 6 runs (77 to 82 atoms): 8 to 11 s each on 16 vCPUs (AMD EPYC, Intel Xeon).", "HSE06 single point, 6 runs (77 to 82 atoms): 17 to 42 s each on 16 vCPUs (AMD EPYC, Intel Xeon)."]}